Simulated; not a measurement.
{"series": "Wet etching by HF with HCl, with 3 further water molecules: Si(SiH₃)–SiH₃, with H or OH on the centre", "what_changes": "the number of OH groups on the centre", "about": "These values are gathered from the members' own records, and the series may have further members that aren't given here. A pair of members is compared in the methods that have both. The methods disagree on it if two put it in opposite orders, each by more than any stated margin, and it's otherwise too close to tell if one is within that margin. Signs are counted likewise. A percentage is null where the mean size is within the margin. Agreement between methods doesn't show that they're right.", "quantities": [{"quantity": "the free-energy barrier at 25 °C, in kJ/mol, as the largest rise from the separate reactants, their complex or an intermediate", "methods_and_checks": ["Each cluster is a free molecule, whose name gives the bond that breaks after a dash, or as atoms 1 and 2 of its SMILES, and one step's rate isn't a film's etch rate. The functionals' values are def2-TZVPD single points by PySCF 2.15.1, in SMD water unless another continuum is named, on B3LYP-D4's structures, which a learned potential proposed, and with B3LYP-D4's vibrations. Any CCSD(T) is Psi4 1.11's DLPNO, with MP2's correction to the basis limit and ωB97M-V's solvation. The separate reactants are the cluster alone, and the etchant with its waters, each at 1 mol/L but for water, which is pure. Every method's barrier is along the path whose top is the lowest found by ωB97M-V, though it may start from a minimum beside that path, and every method's highest free energy is on that same path, which needn't be the lowest by the other methods. These calculations missed their check against measurements. ωB97M-V's barriers are 13 kJ/mol (17%) off on average for molecules in water, and order 49 of 53 clearly different pairs rightly, but its differences are about as far off as the measured ones are large. Against films' etch rates it's 27 kJ/mol (30%) off for Si, Ge and their compounds, and 44 (54%) too low for metals' oxides. It orders only 24 of 35 clear pairs of films rightly, and wrongly makes nitride faster than silica in dilute HF, and Ge slower than Si in H₂O₂.", "The etchant's parts start together, and the cost of bringing them together from a dilute bath is left out."], "members": [{"member": "SiH₂(SiH₃)–SiH₃", "note": "Direct. Its zero leaves out the coming together of Cl⁻, H₃O⁺ and HF from a dilute bath, whose free energy is +45 kJ/mol by ωB97M-V at 1 mol/L, from three waters round each. Its record lists a doubt.", "ωB97M-V": 132.5, "PBE0-D3(BJ)": 135.5, "r²SCAN-D4": 133.1, "LC-ωPBE-D3(BJ)": 145.0, "CCSD(T)": 143.9, "ωB97M-V in C-PCM": 145.7}, {"member": "Si(SiH₃)(OH)₂–SiH₃", "note": "Associative. Its zero leaves out the coming together of Cl⁻, H₃O⁺ and HF from a dilute bath, whose free energy is +45 kJ/mol by ωB97M-V at 1 mol/L, from three waters round each.", "ωB97M-V": 84.6, "PBE0-D3(BJ)": 92.0, "r²SCAN-D4": 87.0, "LC-ωPBE-D3(BJ)": 107.9, "CCSD(T)": 90.1, "ωB97M-V in C-PCM": 102.1}], "agreement": {"margin": 4.0, "all methods": {"on_each_member's_sign": {"agree": 2, "disagree": 0}, "on_each_pair's_order": {"agree": 1, "disagree": 0}}, "PBE0-D3(BJ) against ωB97M-V": {"on_each_member's_sign": {"agree": 2, "disagree": 0}, "on_each_pair's_order": {"agree": 1, "disagree": 0}, "mean_difference": 5.2, "mean_absolute_difference_as_percent_of_the_mean_size": 4.8, "mean_absolute_difference_in_changes_between_members_as_percent_of_their_mean_size": 9.2}, "r²SCAN-D4 against ωB97M-V": {"on_each_member's_sign": {"agree": 2, "disagree": 0}, "on_each_pair's_order": {"agree": 1, "disagree": 0}, "mean_difference": 1.5, "mean_absolute_difference_as_percent_of_the_mean_size": 1.4, "mean_absolute_difference_in_changes_between_members_as_percent_of_their_mean_size": 3.8}, "LC-ωPBE-D3(BJ) against ωB97M-V": {"on_each_member's_sign": {"agree": 2, "disagree": 0}, "on_each_pair's_order": {"agree": 1, "disagree": 0}, "mean_difference": 17.9, "mean_absolute_difference_as_percent_of_the_mean_size": 16.5, "mean_absolute_difference_in_changes_between_members_as_percent_of_their_mean_size": 22.5}, "CCSD(T) against ωB97M-V": {"on_each_member's_sign": {"agree": 2, "disagree": 0}, "on_each_pair's_order": {"agree": 1, "disagree": 0}, "mean_difference": 8.45, "mean_absolute_difference_as_percent_of_the_mean_size": 7.8, "mean_absolute_difference_in_changes_between_members_as_percent_of_their_mean_size": 12.3}, "ωB97M-V in C-PCM against ωB97M-V": {"on_each_member's_sign": {"agree": 2, "disagree": 0}, "on_each_pair's_order": {"agree": 1, "disagree": 0}, "mean_difference": 15.3, "mean_absolute_difference_as_percent_of_the_mean_size": 14.1, "mean_absolute_difference_in_changes_between_members_as_percent_of_their_mean_size": 9.0}}}, {"quantity": "the path's highest free energy above the separate reactants at 25 °C, in kJ/mol", "methods_and_checks": ["Each cluster is a free molecule, whose name gives the bond that breaks after a dash, or as atoms 1 and 2 of its SMILES, and one step's rate isn't a film's etch rate. The functionals' values are def2-TZVPD single points by PySCF 2.15.1, in SMD water unless another continuum is named, on B3LYP-D4's structures, which a learned potential proposed, and with B3LYP-D4's vibrations. Any CCSD(T) is Psi4 1.11's DLPNO, with MP2's correction to the basis limit and ωB97M-V's solvation. The separate reactants are the cluster alone, and the etchant with its waters, each at 1 mol/L but for water, which is pure. Every method's barrier is along the path whose top is the lowest found by ωB97M-V, though it may start from a minimum beside that path, and every method's highest free energy is on that same path, which needn't be the lowest by the other methods. These calculations missed their check against measurements. ωB97M-V's barriers are 13 kJ/mol (17%) off on average for molecules in water, and order 49 of 53 clearly different pairs rightly, but its differences are about as far off as the measured ones are large. Against films' etch rates it's 27 kJ/mol (30%) off for Si, Ge and their compounds, and 44 (54%) too low for metals' oxides. It orders only 24 of 35 clear pairs of films rightly, and wrongly makes nitride faster than silica in dilute HF, and Ge slower than Si in H₂O₂.", "The etchant's parts start together, and the cost of bringing them together from a dilute bath is left out."], "members": [{"member": "SiH₂(SiH₃)–SiH₃", "ωB97M-V": 132.5, "PBE0-D3(BJ)": 135.5, "r²SCAN-D4": 133.1, "LC-ωPBE-D3(BJ)": 145.0, "CCSD(T)": 143.9, "ωB97M-V in C-PCM": 145.7}, {"member": "Si(SiH₃)(OH)₂–SiH₃", "ωB97M-V": 84.6, "PBE0-D3(BJ)": 92.0, "r²SCAN-D4": 87.0, "LC-ωPBE-D3(BJ)": 107.9, "CCSD(T)": 90.1, "ωB97M-V in C-PCM": 102.1}], "agreement": {"margin": 4.0, "all methods": {"on_each_member's_sign": {"agree": 2, "disagree": 0}, "on_each_pair's_order": {"agree": 1, "disagree": 0}}, "PBE0-D3(BJ) against ωB97M-V": {"on_each_member's_sign": {"agree": 2, "disagree": 0}, "on_each_pair's_order": {"agree": 1, "disagree": 0}, "mean_difference": 5.2, "mean_absolute_difference_as_percent_of_the_mean_size": 4.8, "mean_absolute_difference_in_changes_between_members_as_percent_of_their_mean_size": 9.2}, "r²SCAN-D4 against ωB97M-V": {"on_each_member's_sign": {"agree": 2, "disagree": 0}, "on_each_pair's_order": {"agree": 1, "disagree": 0}, "mean_difference": 1.5, "mean_absolute_difference_as_percent_of_the_mean_size": 1.4, "mean_absolute_difference_in_changes_between_members_as_percent_of_their_mean_size": 3.8}, "LC-ωPBE-D3(BJ) against ωB97M-V": {"on_each_member's_sign": {"agree": 2, "disagree": 0}, "on_each_pair's_order": {"agree": 1, "disagree": 0}, "mean_difference": 17.9, "mean_absolute_difference_as_percent_of_the_mean_size": 16.5, "mean_absolute_difference_in_changes_between_members_as_percent_of_their_mean_size": 22.5}, "CCSD(T) against ωB97M-V": {"on_each_member's_sign": {"agree": 2, "disagree": 0}, "on_each_pair's_order": {"agree": 1, "disagree": 0}, "mean_difference": 8.45, "mean_absolute_difference_as_percent_of_the_mean_size": 7.8, "mean_absolute_difference_in_changes_between_members_as_percent_of_their_mean_size": 12.3}, "ωB97M-V in C-PCM against ωB97M-V": {"on_each_member's_sign": {"agree": 2, "disagree": 0}, "on_each_pair's_order": {"agree": 1, "disagree": 0}, "mean_difference": 15.3, "mean_absolute_difference_as_percent_of_the_mean_size": 14.1, "mean_absolute_difference_in_changes_between_members_as_percent_of_their_mean_size": 9.0}}}]}